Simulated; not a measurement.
{"series": "Reactions of TiHI3 in the gas: exchange at Ti–I", "what_changes": "the other molecule", "about": "These values are gathered from the members' own records, and the series may have further members that aren't given here. A pair of members is compared in the methods that have both. The methods disagree on it if two put it in opposite orders, each by more than any stated margin, and it's otherwise too close to tell if one is within that margin. Signs are counted likewise. A percentage is null where the mean size is within the margin. Agreement between methods doesn't show that they're right.", "quantities": [{"quantity": "the reaction's enthalpy at 298 K, in kJ/mol", "methods_and_checks": ["Single points in def2-TZVPD in PySCF, on ωB97X-D3(BJ) structures (or in a few cases ωB97X-V's) that the learned potential OrbMol-v2 proposed, with harmonic thermal terms. Each is one reaction of free molecules in the gas, which was listed by rule, and the pair may react faster in another way. Against measurements on small molecules, ωB97M-V missed three of our five marks. Its reaction enthalpies are off by 7 kJ/mol on average (8%) in 27 cases with no transition metal, which passed, and by 20 (24%) in 14 with one, which missed. Its 16 rates of abstraction are off threefold on average, which passed. Its 12 other rates are off twentyfold, and their changes between like cases by 106%, which missed. The worst are its only two of transition metals: Ti(NMe2)4 with NH3 is ten million times too slow, for no known reason, and Fe(CO)4 with H2, which changes spin, 20,000 times too fast. Its 20 activation energies are off by 7 kJ/mol (42%), which missed. In that order CCSD(T), which lacks that Ti case, is off by 6%, 16%, elevenfold, eightfold and 21%. Four more cases have no calculated rate. Nearly all the rates are of silanes and germanes, and none is of Mo, W, Ru, Rh or Ir, nor of an exchange between centres, a silylation, an addition to an oxo or a transfer of O."], "members": [{"member": "TiHI3 + AlH3 → TiH2I2 + AlH2I", "note": "Its own record has doubts.", "ωB97M-V": 28.2, "PW6B95-D3(BJ)": 43.3, "PBE0-D3(BJ)": 40.9, "r²SCAN-D4": 46.8}, {"member": "TiHI3 + BH3 → TiH2I2 + BH2I", "note": "Its own record has doubts.", "ωB97M-V": 106.3, "PW6B95-D3(BJ)": 119.1, "PBE0-D3(BJ)": 115.8, "r²SCAN-D4": 122.5}, {"member": "TiHI3 + H2 → TiH2I2 + HI", "note": "Its own record has doubts.", "ωB97M-V": 164.2, "PW6B95-D3(BJ)": 184.3, "PBE0-D3(BJ)": 181.4, "r²SCAN-D4": 192.1}, {"member": "TiHI3 + SiH4 → TiH2I2 + SiH3I", "ωB97M-V": 103.3, "PW6B95-D3(BJ)": 119.5, "PBE0-D3(BJ)": 116.0, "r²SCAN-D4": 125.3}], "agreement": {"margin": 4.0, "all methods": {"on_each_member's_sign": {"agree": 4, "disagree": 0}, "on_each_pair's_order": {"agree": 5, "disagree": 0, "too_close_to_tell": 1}}, "PW6B95-D3(BJ) against ωB97M-V": {"on_each_member's_sign": {"agree": 4, "disagree": 0}, "on_each_pair's_order": {"agree": 5, "disagree": 0, "too_close_to_tell": 1}, "mean_difference": 16.1, "mean_absolute_difference_as_percent_of_the_mean_size": 16.0, "mean_absolute_difference_in_changes_between_members_as_percent_of_their_mean_size": 5.6}, "PBE0-D3(BJ) against ωB97M-V": {"on_each_member's_sign": {"agree": 4, "disagree": 0}, "on_each_pair's_order": {"agree": 5, "disagree": 0, "too_close_to_tell": 1}, "mean_difference": 13.0, "mean_absolute_difference_as_percent_of_the_mean_size": 13.0, "mean_absolute_difference_in_changes_between_members_as_percent_of_their_mean_size": 5.6}, "r²SCAN-D4 against ωB97M-V": {"on_each_member's_sign": {"agree": 4, "disagree": 0}, "on_each_pair's_order": {"agree": 5, "disagree": 0, "too_close_to_tell": 1}, "mean_difference": 21.2, "mean_absolute_difference_as_percent_of_the_mean_size": 21.1, "mean_absolute_difference_in_changes_between_members_as_percent_of_their_mean_size": 9.4}}}]}